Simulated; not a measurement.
{"property": "wetting of a surface by a metal: the energies of its first pseudomorphic layers", "metal": "Ta", "substrate": "W(100)", "series": ["Whole layers on W(100), by the metal", "Whole layers of Ta, by the substrate"], "slab": "The slab was cut from the bulk crystal, and its lowest 2 atoms are held. Its cell has 10 atoms.", "method": "Plane-wave PAW DFT, with a dipole correction, a 15×15 k-mesh and 0.15 eV of Gaussian smearing, from which the energies are extrapolated to none. r²SCAN+rVV10 (cutoff 450 eV) chose the structures. PBEsol (420 eV), rev-vdW-DF2 (420 eV) and RPBE (420 eV) relaxed those again wherever they give a value, with no wider search. Each of these has its own lattice constant. In the DFT code each final energy had a search for lower electronic states with collinear spins, which doesn't try every magnetic order. There is no spin–orbit, zero-point or thermal term, and no vibrations were calculated. The free atom is in each method's lowest state, which needn't be the real atom's.", "search": "Each layer has one atom in the face's smallest cell. It was relaxed from each deep hollow of the best stack so far. Each method then relaxed the best again from a shifted start with no symmetry, while the other places may be saddles. The buried layer began as the first, with its atom and the substrate's top one swapped. The face's smallest cell allows nothing with a longer period, such as a slightly denser or looser layer, a dislocation, a ripple, or an alloy or antiferromagnetic order within a layer, any of which could lie lower. The clean face is unreconstructed too, which favours wetting where the real one reconstructs.", "definitions": "A layer's energy is the best stack's with it less the best without it, for each atom, over the unstrained bulk metal. If the first is negative, a whole layer is lower than large islands on this bare surface, so the metal wets it in equilibrium. If it's positive, this pseudomorphic layer alone doesn't wet.", "known_errors": "This method missed our own mark against measurements. In r²SCAN+rVV10 the first layer's sign gave the observed growth in 29 of 35 pairs, and wrongly said 'wets' in 1 and 'does not wet' in 5, while guessing that metals alone are wetted gets 29. Most of the latter misses are cobalt's. Real growth needn't be in equilibrium, and no nitride or carbide was among those pairs. On twelve of their own faces, metals' layers, which should be zero, were within 0.04 eV of it (about 1% of their cohesive energies). The smallest cell can hold a layer that isn't stable. Growing a stack layer by layer can miss a lower one. ", "doubts": ["Some of these results are doubtful; see the notes after them."], "layers'_energies_over_the_bulk_metal_eV": {"layer 1": {"r²SCAN+rVV10": -0.78, "PBEsol": -0.7, "rev-vdW-DF2": -0.67, "RPBE": -0.67}, "layer 2": {"r²SCAN+rVV10": -0.2, "PBEsol": -0.16, "rev-vdW-DF2": -0.16, "RPBE": -0.17}, "layer 3": {"r²SCAN+rVV10": -0.15, "PBEsol": -0.16, "rev-vdW-DF2": -0.15, "RPBE": -0.14}}, "agreement_on_the_sign": {"layer 1": "all 4 methods agree", "layer 2": "all 4 methods agree", "layer 3": "all 4 methods agree"}, "first_layer's_change_of_the_surface_energy_J_per_m2": {"r²SCAN+rVV10": -1.26, "PBEsol": -1.13, "rev-vdW-DF2": -1.06, "RPBE": -1.05}, "first_layer's_binding_against_free_atoms_eV": {"r²SCAN+rVV10": 9.09, "PBEsol": 9.63, "rev-vdW-DF2": 8.92, "RPBE": 8.14}, "first_layer_buried_under_the_substrate's_top_layer_over_lying_on_it_eV": {"r²SCAN+rVV10": 0.59, "PBEsol": 0.61, "rev-vdW-DF2": 0.56, "RPBE": 0.57}, "free_atom's_unpaired_electrons": {"r²SCAN+rVV10": 3.0, "PBEsol": 3.0, "rev-vdW-DF2": 3.0, "RPBE": 3.0}, "bulk_metal_cohesive_energy_eV": {"r²SCAN+rVV10": 8.31, "PBEsol": 8.93, "rev-vdW-DF2": 8.26, "RPBE": 7.48}, "in_r²SCAN+rVV10": {"surface_cell_ang": [[3.162, 0.0], [0.0, 3.162]], "bulk_metal": "bcc, with a = 3.294 Å", "principal_strains_of_the_layers_percent": {"against its own bcc (100)": [-4.0, -4.0]}, "clean_slab": {"work_function_eV": 4.2}, "with 1 layer": {"neighbours_beneath_from_the_first_layer_up": ["4 W at 2.71 Å and 1 W at 3.11 Å, and straight above W at a depth of 3.11 Å"], "bader_charges_from_the_first_layer_up_e": [0.35], "Hirshfeld_moments_from_the_first_layer_up_muB": [-0.05], "top_layer's_d_band_centre_within_-10_to_8_eV_of_the_Fermi_level_eV": 0.68, "work_function_eV": 4.26, "atoms_ang": ["W 0.000 0.000 2.000", "W 1.581 1.581 3.581", "W 0.000 0.000 5.156", "W 1.581 1.581 6.734", "W 0.000 0.000 8.316", "W 1.581 1.581 9.893", "W 0.000 0.000 11.481", "W 1.581 1.581 13.046", "W 0.000 0.000 14.647", "W 1.581 1.581 16.226", "Ta 3.162 3.162 17.754"]}, "with 2 layers": {"neighbours_beneath_from_the_first_layer_up": ["4 W at 2.77 Å and 1 W at 3.22 Å, and straight above W at a depth of 3.22 Å", "4 Ta at 2.79 Å, and straight above W at a depth of 3.30 Å"], "bader_charges_from_the_first_layer_up_e": [0.42, -0.11], "Hirshfeld_moments_from_the_first_layer_up_muB": [0.0, -0.01], "top_layer's_d_band_centre_within_-10_to_8_eV_of_the_Fermi_level_eV": 0.65, "work_function_eV": 4.28, "atoms_ang": ["W 0.000 0.000 2.000", "W 1.581 1.581 3.581", "W 0.000 0.000 5.156", "W 1.581 1.581 6.736", "W 0.000 0.000 8.312", "W 1.581 1.581 9.897", "W 0.000 0.000 11.474", "W 1.581 1.581 13.057", "W 0.000 0.000 14.634", "W 1.581 1.581 16.216", "Ta 3.162 3.162 17.851", "Ta 4.742 4.742 19.512"]}, "with 3 layers": {"neighbours_beneath_from_the_first_layer_up": ["4 W at 2.79 Å and 1 W at 3.22 Å, and straight above W at a depth of 3.22 Å", "4 Ta at 2.82 Å, and straight above W at a depth of 3.39 Å", "4 Ta at 2.76 Å, and straight above Ta at a depth of 3.34 Å"], "bader_charges_from_the_first_layer_up_e": [0.44, 0.06, -0.12], "Hirshfeld_moments_from_the_first_layer_up_muB": [0.0, 0.0, 0.0], "top_layer's_d_band_centre_within_-10_to_8_eV_of_the_Fermi_level_eV": 0.78, "work_function_eV": 4.28, "atoms_ang": ["W 0.000 0.000 2.000", "W 1.581 1.581 3.581", "W 0.000 0.000 5.154", "W 1.581 1.581 6.735", "W 0.000 0.000 8.312", "W 1.581 1.581 9.892", "W 0.000 0.000 11.478", "W 1.581 1.581 13.050", "W 0.000 0.000 14.644", "W 1.581 1.581 16.196", "Ta 3.162 3.162 17.863", "Ta 4.742 4.742 19.584", "Ta 6.323 6.323 21.204"]}, "with the buried layer": {"top_atoms_ang": ["W 1.581 1.581 13.059", "W 0.000 0.000 14.616", "Ta 1.581 1.581 16.279", "W 3.162 3.162 17.780"]}}, "notes_on_the_results": {"doubts": ["The clean slab is magnetic in r²SCAN+rVV10, which may be an artefact, and the energies there include whatever of that magnetism the metal quenches."]}, "run_times": ["r²SCAN+rVV10 relaxation of a bulk metal in the DFT code, 2 runs (1 atoms): 9 to 12 s each on 8 vCPUs (AMD EPYC).", "r²SCAN+rVV10 relaxation of a clean slab (10 atoms): 188 s on 16 vCPUs (AMD EPYC).", "r²SCAN+rVV10 relaxation of whole layers, with the search for lower states, in the DFT code, 4 runs (11 to 13 atoms): 217 to 464 s each on 8 vCPUs (AMD EPYC).", "r²SCAN+rVV10 relaxation of whole layers from a shifted start, with no symmetry, in the DFT code, 8 runs (11 to 13 atoms): 155 to 283 s each on 8 vCPUs (AMD EPYC).", "PBEsol relaxation of a bulk metal in the DFT code, 2 runs (1 atoms): 8 s each on 8 vCPUs (AMD EPYC).", "PBEsol relaxation of a clean slab (10 atoms): 10 s on 16 vCPUs (AMD EPYC).", "PBEsol relaxation of whole layers, with the search for lower states, in the DFT code, 4 runs (11 to 13 atoms): 99 to 135 s each on 8 vCPUs (AMD EPYC).", "PBEsol relaxation of whole layers from a shifted start, with no symmetry, in the DFT code, 4 runs (11 to 13 atoms): 41 to 83 s each on 8 vCPUs (AMD EPYC).", "rev-vdW-DF2 relaxation of a bulk metal in the DFT code, 2 runs (1 atoms): 11 to 12 s each on 8 vCPUs (AMD EPYC).", "rev-vdW-DF2 relaxation of a clean slab (10 atoms): 11 s on 16 vCPUs (AMD EPYC).", "rev-vdW-DF2 relaxation of whole layers, with the search for lower states, in the DFT code, 4 runs (11 to 13 atoms): 98 to 148 s each on 8 vCPUs (AMD EPYC).", "rev-vdW-DF2 relaxation of whole layers from a shifted start, with no symmetry, in the DFT code, 4 runs (11 to 13 atoms): 49 to 77 s each on 8 vCPUs (AMD EPYC).", "RPBE relaxation of a bulk metal in the DFT code, 2 runs (1 atoms): 7 to 9 s each on 8 vCPUs (AMD EPYC).", "RPBE relaxation of a clean slab (10 atoms): 12 s on 16 vCPUs (AMD EPYC).", "RPBE relaxation of whole layers, with the search for lower states, in the DFT code, 4 runs (11 to 13 atoms): 101 to 142 s each on 8 vCPUs (AMD EPYC).", "RPBE relaxation of whole layers from a shifted start, with no symmetry, in the DFT code, 4 runs (11 to 13 atoms): 49 to 167 s each on 8 vCPUs (AMD EPYC).", "r²SCAN+rVV10 single point of a clean slab, with the search for lower states, in the DFT code (10 atoms): 193 s on 16 vCPUs (AMD EPYC).", "r²SCAN+rVV10 states of a free atom in the DFT code (1 atoms): 49 s on 8 vCPUs (AMD EPYC).", "PBEsol single point of a clean slab, with the search for lower states, in the DFT code (10 atoms): 49 s on 16 vCPUs (AMD EPYC).", "PBEsol states of a free atom in the DFT code (1 atoms): 16 s on 8 vCPUs (AMD EPYC).", "rev-vdW-DF2 single point of a clean slab, with the search for lower states, in the DFT code (10 atoms): 43 s on 16 vCPUs (AMD EPYC).", "rev-vdW-DF2 states of a free atom in the DFT code (1 atoms): 31 s on 8 vCPUs (AMD EPYC).", "RPBE single point of a clean slab, with the search for lower states, in the DFT code (10 atoms): 49 s on 16 vCPUs (AMD EPYC).", "RPBE states of a free atom in the DFT code (1 atoms): 17 s on 8 vCPUs (AMD EPYC)."]}